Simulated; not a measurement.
{"material": "Pm-3m TmMg(110) on F-43m GaSb(110)", "family": "metals on semiconductors and insulators", "design": {"substrate": "GaSb", "film": "TmMg", "fit": 1}, "method": "One abrupt interface between two stoichiometric slabs in vacuum, at 0 K, with the film strained to the substrate. Indices are on the axes of each space group's standard setting. Each crystal was relaxed beforehand in r²SCAN+rVV10 in VASP. The learned potential PET-MAD ranked its faces and endings, and with D3 chose the arrangement, and but for magnetic metals and some other magnets set the film's thinning and inner displacements and each slab's far face, which DFT holds as they are. r²SCAN+rVV10 in our DFT code (PAW, 480 eV, dipole correction) relaxed up to 6 Å on each side of the interface, and the same atoms of each slab alone, for up to three pairs of endings. The values are those of the pair with the highest work of separation less the cost of its two cuts, which is the potential's less what the bare slabs gain in DFT. Band edges are those of the unstrained bulk crystals in HSE06, plus any spin–orbit shift from r²SCAN in VASP, lined up by the atoms' potentials in each slab's middle, and followed to the interface along any field there.", "check_against_measurements": {"summary": "The barriers were compared with published measurements on 249 pairs, whatever face was measured and with a pair's two barriers related by its measured gap, and were 0.45 eV off for electrons and 0.53 for holes (root mean square), with the largest misses on wide gaps. Their differences between two substrates under one metal beat predicting none, though for electrons only narrowly without the gaps of over 5 eV, but those between two metals on one substrate didn't: they were 0.44 eV off against 0.38, though 70% of those measured at 0.2 eV or more had the right sign. The works were compared with those of 62 pairs, mostly from liquid drops on ceramics or glass and then raised by 28% (the median by which the solid metals' calculated surface energies exceed their liquids' measured surface tensions), and were 0.76 J/m² too high on average, most of all on nitrides, SiC and diamond, and their differences were worse than predicting none (1.04 against 0.54 J/m²). The dipole is unchecked. Where two metals' barriers were calculated to differ by 0.65 eV or more, the measured difference was typically a third of that, so a ranking of metals is the calculation's, and may not hold in real contacts. The 25 electron barriers that were calculated at 0.6 eV or less, with 1.5 eV or more for holes, were 0.5 eV too low on average. About a fifth of the library was added after this comparison: most of its magnets, ordered alloys and semimetals, every crystal of over 24 atoms, and those with Pr, Nd or a noble gas. Eleven electron barriers with those metals, seven of them Cr's, were then 0.77 eV off, or 0.43 without Cr on BN, which was 2.2 eV too low. Three more were stopped unfinished.", "properties": {"electron barrier": {"bar": "missed, with an error in a change of substrate of 0.63 eV, against a bar of 0.40 and 1.31 for predicting no change", "least_change_taken_as_resolved": "0.65 eV"}, "hole barrier": {"bar": "missed, with an error in a change of substrate of 0.80 eV, against a bar of 0.40 and 1.71 for predicting no change", "least_change_taken_as_resolved": "0.8 eV"}}, "failed": {"a barrier's change between two metals on one substrate": "an error of 0.44 eV, against a bar of 0.40 and 0.38 for predicting no change", "work of separation": "an error in a change of 1.04 J/m², against a bar of 0.45 and 0.54 for predicting no change"}}, "known_limit": "Against measurements of liquid metals on crystals with a gap, this method's works of separation did worse than predicting no change. They are those of ideal, clean faces, and can be many times the measured ones, above all on diamond, SiC and nitrides. Where our DFT code holds a lanthanide's 4f shell in the core, it uses pslibrary's PAW files with an added f projector. That projector was set by agreement with VASP, so a repeat in VASP isn't wholly independent. Our DFT code often warns that a k-mesh, which is shifted off Γ, lacks the crystal's symmetry. For 107 bulk crystals with that warning, the HSE06 gaps were within 0.1 eV of VASP's. Its effect on the slabs is untested.", "warnings": ["The 4f electrons of Tm are held in the core, as for a trivalent atom, by pslibrary's PAW files with an added f projector that was set by agreement with VASP.", "Nothing tests how far the two crystals would react in time, or whether this interface could be grown. Other faces, endings or oxygen contents can give very different values."], "substrate": {"formula": "GaSb", "space_group": "F-43m", "lattice_lengths_A": [6.11, 6.11, 6.11], "face": "(110)", "cells_in_the_ending": 1, "outer_planes_before_relaxing": "GaSb, GaSb at 2.2 Å", "on_the_relaxed_bare_face": "each element's outermost atom lies at a depth of 0.0 Å for Sb and 0.8 Å for Ga", "hse06_gap_eV": 0.61, "r2scan_rvv10_gap_without_spin_orbit_coupling_eV": 0.49, "spin_orbit_coupling_included": true, "bare_ionisation_energy_eV": 4.57, "bare_electron_affinity_eV": 3.96}, "film": {"formula": "TmMg", "space_group": "Pm-3m", "lattice_lengths_A": [3.736, 3.736, 3.736], "face": "(110)", "cells_in_the_ending": 1, "outer_planes_before_relaxing": "TmMg, TmMg at 2.6 Å", "on_the_relaxed_bare_face": "each element's outermost atom lies at a depth of 0.0 Å for Mg and 0.4 Å for Tm", "note": "The lattice lengths are the unstrained crystal's, and the bare levels the strained film's.", "bare_work_function_eV": 3.85}, "fit": "4 cells of TmMg(110) on 3 of GaSb(110), with [001] along [1-1-2], in 79.2 Å² and 106 atoms; the film is strained by +0.1% and +0.1% in the plane and +0.0% along its normal", "values": {"electron_barrier_eV": 0.37, "hole_barrier_eV": 0.25, "work_of_separation_J_per_m2": 1.82, "shortest_distance_across_A": 2.74, "interface_dipole_eV": -0.47}, "standard_errors": {}, "definitions": {"electron_barrier_eV": "The substrate's conduction edge less the Fermi level.", "hole_barrier_eV": "The Fermi level less the substrate's valence edge.", "work_of_separation_J_per_m2": "The energy to part the interface into two relaxed slabs, with the film still strained.", "shortest_distance_across_A": "The shortest distance between an atom of the substrate and one of the film.", "interface_dipole_eV": "How far joining raises the film's levels against the substrate's, from where a common vacuum level puts them."}, "search": ["the learned potential PET-MAD, with D3's dispersion, relaxed 32 placings, and has a work of separation of 1.82 J/m² for this one", "GaSb ends, before relaxing and in one cell of its face, in GaSb, GaSb at 2.2 Å", "TmMg ends, before relaxing and in one cell of its face, in TmMg, TmMg at 2.6 Å", "the potential has no spin, and was given Y in place of Tm"], "other_endings": [], "bonding": "shortest distance across 2.74 Å (Mg–Ga, the film's atom first); contacts within 1.17 times their covalent radii and 0.7 Å of both atoms' shortest: Mg–Ga 3.8 per nm² at 2.74–3.02 Å, Tm–Ga 5.1 per nm² at 2.74–3.17 Å, Tm–Sb 7.6 per nm² at 2.91–3.44 Å, Mg–Sb 5.1 per nm² at 2.91–3.10 Å", "structure": {"cell_A": [[4.32, 6.11, 0.0], [-8.64, 6.11, 0.0], [0.0, 0.0, 50.4]], "symbols": "Ga Sb Ga Sb Ga Sb Ga Sb Ga Sb Ga Sb Ga Sb Ga Sb Ga Sb Ga Sb Ga Sb Ga Sb Ga Sb Ga Sb Ga Sb Ga Sb Ga Sb Ga Sb Ga Sb Ga Sb Ga Sb Ga Sb Ga Sb Ga Sb Ga Sb Ga Sb Ga Sb Ga Sb Ga Sb Ga Sb Ga Sb Ga Sb Ga Sb Tm Mg Tm Mg Tm Mg Tm Mg Tm Mg Tm Mg Tm Mg Tm Mg Tm Mg Tm Mg Tm Mg Tm Mg Tm Mg Tm Mg Tm Mg Tm Mg Tm Mg Tm Mg Tm Mg Tm Mg", "substrate_atoms": 66, "positions_from_the_learned_potential_A": [[-0.01, 6.57, 8.46], [-2.17, 7.85, 7.68], [-2.16, 9.14, 10.01], [-4.32, 4.57, 10.14], [-4.32, 6.12, 12.29], [-2.16, 7.66, 12.25], [-2.16, 9.16, 14.43], [-4.32, 10.69, 14.43], [-4.32, 6.11, 16.59], [-2.16, 7.64, 16.59], [-2.16, 9.16, 18.75], [-4.32, 10.69, 18.75], [-4.32, 6.11, 20.91], [-2.16, 7.64, 20.91], [-2.16, 9.16, 23.07], [-4.32, 10.69, 23.07], [-4.31, 6.14, 25.22], [-2.12, 7.62, 25.19], [-2.12, 9.3, 27.2], [-4.41, 10.59, 27.24], [-4.17, 6.05, 29.72], [-2.17, 8.08, 29.5], [-4.33, 6.57, 8.46], [-6.49, 7.85, 7.68], [-6.48, 9.14, 10.01], [-4.32, 10.68, 10.14], [0.0, 0.01, 12.29], [-6.48, 7.66, 12.25], [-6.48, 9.16, 14.43], [0.0, 4.58, 14.43], [0.0, 0.0, 16.59], [-6.48, 7.64, 16.59], [2.16, 3.05, 18.75], [0.0, 4.58, 18.75], [0.0, 0.0, 20.91], [-6.48, 7.64, 20.91], [-6.48, 9.16, 23.07], [0.0, 4.58, 23.07], [4.27, 6.14, 25.18], [-6.52, 7.62, 25.24], [2.06, 2.96, 27.45], [0.01, 4.66, 27.51], [-4.37, 11.59, 29.62], [-6.6, 7.43, 29.6], [-0.01, 0.46, 8.46], [-2.17, 1.74, 7.68], [-2.16, 3.03, 10.01], [0.0, 4.57, 10.14], [0.0, 6.12, 12.29], [-2.16, 1.55, 12.25], [-2.16, 3.05, 14.43], [-4.32, 4.58, 14.43], [0.0, 6.11, 16.59], [2.16, 7.64, 16.59], [-2.16, 3.05, 18.75], [-4.32, 4.58, 18.75], [0.0, 6.11, 20.91], [2.16, 7.64, 20.91], [-2.16, 3.05, 23.07], [-4.32, 4.58, 23.07], [0.03, 6.09, 25.25], [-2.17, 1.56, 25.26], [-2.11, 3.05, 27.46], [-4.24, 4.65, 27.43], [-0.14, 6.09, 29.79], [-2.02, 1.58, 29.73], [0.02, 0.57, 42.56], [-5.37, 6.68, 42.72], [-6.46, 5.15, 40.03], [1.1, 2.1, 39.94], [0.01, 0.57, 37.29], [-5.39, 6.68, 37.29], [-6.56, 5.15, 34.67], [1.24, 2.19, 34.58], [0.05, 0.7, 32.07], [-5.38, 6.43, 32.13], [-4.3, 3.62, 42.56], [-1.05, 3.62, 42.72], [-2.14, 2.1, 40.03], [-3.22, 5.15, 39.94], [-4.31, 3.63, 37.29], [-1.07, 3.63, 37.29], [-2.06, 2.12, 34.64], [-3.37, 5.01, 34.51], [-4.07, 3.39, 31.39], [-0.82, 3.79, 31.75], [2.19, 3.62, 42.56], [-3.21, 9.73, 42.72], [-4.3, 8.21, 40.03], [3.26, 5.15, 39.94], [2.17, 3.63, 37.29], [-3.23, 9.74, 37.29], [-4.22, 8.2, 34.61], [3.15, 5.1, 34.58], [2.5, 3.55, 31.75], [-2.96, 9.88, 31.87], [-2.14, 6.68, 42.56], [1.11, 6.68, 42.72], [0.02, 5.15, 40.03], [-1.06, 8.21, 39.94], [-2.15, 6.68, 37.29], [1.09, 6.68, 37.29], [-0.07, 5.12, 34.69], [-0.92, 8.31, 34.44], [-2.2, 6.62, 32.04], [1.1, 6.47, 32.21]], "relaxed_positions_A": [[-0.01, 6.57, 8.46], [-2.17, 7.85, 7.68], [-2.16, 9.14, 10.01], [-4.32, 4.57, 10.14], [-4.32, 6.12, 12.29], [-2.16, 7.66, 12.25], [-2.16, 9.16, 14.43], [-4.32, 10.69, 14.43], [-4.32, 6.11, 16.59], [-2.16, 7.64, 16.59], [-2.16, 9.16, 18.75], [-4.32, 10.69, 18.75], [-4.32, 6.11, 20.91], [-2.16, 7.64, 20.91], [-2.16, 9.16, 23.07], [-4.32, 10.69, 23.07], [-4.3, 6.14, 25.21], [-2.12, 7.64, 25.2], [-2.1, 9.32, 27.22], [-4.4, 10.6, 27.25], [-4.12, 6.04, 29.73], [-2.08, 8.06, 29.51], [-4.33, 6.57, 8.46], [-6.49, 7.85, 7.68], [-6.48, 9.14, 10.01], [-4.32, 10.68, 10.14], [0.0, 0.01, 12.29], [-6.48, 7.66, 12.25], [-6.48, 9.16, 14.43], [0.0, 4.58, 14.43], [0.0, 0.0, 16.59], [-6.48, 7.64, 16.59], [2.16, 3.05, 18.75], [0.0, 4.58, 18.75], [0.0, 0.0, 20.91], [-6.48, 7.64, 20.91], [-6.48, 9.16, 23.07], [0.0, 4.58, 23.07], [4.27, 6.13, 25.19], [-6.51, 7.61, 25.23], [2.07, 2.95, 27.44], [0.0, 4.63, 27.48], [-4.4, 11.63, 29.62], [-6.59, 7.5, 29.63], [-0.01, 0.46, 8.46], [-2.17, 1.74, 7.68], [-2.16, 3.03, 10.01], [0.0, 4.57, 10.14], [0.0, 6.12, 12.29], [-2.16, 1.55, 12.25], [-2.16, 3.05, 14.43], [-4.32, 4.58, 14.43], [0.0, 6.11, 16.59], [2.16, 7.64, 16.59], [-2.16, 3.05, 18.75], [-4.32, 4.58, 18.75], [0.0, 6.11, 20.91], [2.16, 7.64, 20.91], [-2.16, 3.05, 23.07], [-4.32, 4.58, 23.07], [0.02, 6.08, 25.25], [-2.17, 1.56, 25.26], [-2.14, 3.05, 27.46], [-4.24, 4.69, 27.41], [-0.2, 6.02, 29.78], [-2.09, 1.62, 29.77], [0.06, 0.52, 42.45], [-5.34, 6.63, 42.61], [-6.43, 5.11, 39.92], [1.13, 2.05, 39.83], [0.05, 0.53, 37.18], [-5.36, 6.64, 37.18], [-6.5, 5.08, 34.57], [1.24, 2.08, 34.58], [0.07, 0.66, 32.06], [-5.39, 6.49, 32.12], [-4.26, 3.58, 42.45], [-1.02, 3.58, 42.61], [-2.11, 2.05, 39.92], [-3.19, 5.11, 39.83], [-4.28, 3.58, 37.18], [-1.03, 3.58, 37.18], [-2.05, 2.1, 34.58], [-3.31, 5.04, 34.52], [-4.16, 3.5, 31.62], [-0.88, 3.76, 31.66], [2.22, 3.58, 42.45], [-3.18, 9.69, 42.61], [-4.27, 8.16, 39.92], [3.29, 5.11, 39.83], [2.21, 3.58, 37.18], [-3.2, 9.69, 37.18], [-4.22, 8.19, 34.54], [3.23, 5.11, 34.56], [2.45, 3.52, 31.89], [-3.04, 9.83, 31.85], [-2.1, 6.63, 42.45], [1.14, 6.63, 42.61], [0.05, 5.11, 39.92], [-1.03, 8.16, 39.83], [-2.11, 6.64, 37.18], [1.13, 6.64, 37.18], [-0.02, 5.05, 34.6], [-0.93, 8.21, 34.45], [-2.24, 6.61, 32.03], [1.1, 6.5, 32.15]], "largest_force_eV_per_A": 0.042}, "run_times": ["structure search with the learned potential PET-MAD and D3 (106 atoms): 112 s on 16 vCPUs (AMD EPYC).", "r²SCAN+rVV10 potentials and edges of a bulk crystal in our DFT code (2 atoms): 4 s on 16 vCPUs (AMD EPYC).", "HSE06 band edges of a bulk crystal in our DFT code (2 atoms): 8 s on 16 vCPUs (AMD EPYC).", "r²SCAN+rVV10 relaxation of a slab in our DFT code, 3 runs (40 to 106 atoms): 62 to 671 s each on 16 vCPUs (Intel Xeon).", "r²SCAN+rVV10 single point of a slab in our DFT code, 3 runs (40 to 106 atoms): 26 to 939 s each on 16 vCPUs (Intel Xeon)."]}